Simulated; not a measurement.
{"reaction": "Rh(acac)3 + H → Rh(CH3C(O)CHC(CH2)O)(acac)2 + H2", "what": "Abstraction in the gas: H takes H from C.", "abbreviations": {"acac": "acetylacetonate, C5H7O2"}, "about": "One reaction of two uncharged molecules in the gas. The first is a precursor for atomic layer or chemical vapour deposition, a fragment of one or the product of its earlier exchanges, and the other a co-reactant, etchant, by-product or radical that it may meet. Such reactions run where doses overlap, and are only analogues of those on a surface. The reaction was listed by rule, so the same pair may react faster in another way, and its molecules may never have been made. Each is taken as a monomer, though some, such as BH3 and many of Al's, dimerise. Formulas show which atoms are joined, and no multiple bonds.", "method": {"program": "PySCF 2.15.1, in Gaussian basis sets with density fitting. Elements beyond Kr have scalar-relativistic core potentials, and lighter ones no relativity.", "search": "The learned potential OrbMol-v2 searched each molecule's shapes, conformers and spins. It sought the path from random guesses with the bonds half made, and by drawing the free molecules together, and followed each saddle down on both sides. Isomers of one complex are taken to interconvert freely.", "structures": "The lowest few forms of each molecule and the lowest path's saddles were relaxed in ωB97X-D3(BJ), in def2-TZVP with def2-SVP on C and H. So were that path's intermediates, and the reactants' complex and the deepest one where the potential binds them by over 34 kJ/mol, in one whole spin. That functional also gave the harmonic vibrations (by finite differences), the dipoles, the Mayer bond orders and the Hirshfeld charges, whose free atoms are spherical, spin-restricted Hartree–Fock ones.", "energies": "Single points on those structures in def2-TZVPD, with no counterpoise correction. ωB97M-V is the main method, and each molecule has the spin that is lowest in it. Open shells are unrestricted, and so is a singlet saddle, pair's complex or molecule with a partly filled d shell, where ωB97X-D3(BJ) finds that lower. Those states were tested for stability only in that functional, from which the others start. The d⁰ molecules of Cr, Ru and Os were tested too, unless a doubt says otherwise, but are taken as open shells only where all four functionals prefer that by 8 kJ/mol or more, since exact exchange favours it. Other singlet molecules are restricted and untested. r²SCAN has no exact exchange, and usually puts barriers too low. Spin–orbit coupling is left out, but for the levels of free O, OH and halogen atoms, which are from separate first-order PBE0 runs in our DFT code.", "thermal_terms": "Ideal gases at 1 bar, of rigid rotors with unscaled harmonic vibrations, each in one conformer. The entropy of modes under about 100 cm⁻¹ is damped by Grimme's formula. All the methods share these terms.", "rates": "Transition-state theory from the free reactants over each saddle, with Eckart's tunnelling. That is in series with their meeting, as hard spheres 5 Å across, and with the products' parting, by detailed balance with such a meeting (or for a single product, with its falling apart at kT/h). They're forward rates, in the limit of high pressure, with any complex in a steady state. An error of 10 kJ/mol changes one eightfold at 300 °C. The shared entropies' error can be tenfold too, and isn't in the spread."}, "known_errors": ["Against measurements on small molecules, ωB97M-V missed three of our five marks. Its reaction enthalpies are off by 7 kJ/mol on average (8%) in 27 cases with no transition metal, which passed, and by 20 (24%) in 14 with one, which missed. Its 16 rates of abstraction are off threefold on average, which passed. Its 12 other rates are off twentyfold, and their changes between like cases by 106%, which missed. The worst are its only two of transition metals: Ti(NMe2)4 with NH3 is ten million times too slow, for no known reason, and Fe(CO)4 with H2, which changes spin, 20,000 times too fast. Its 20 activation energies are off by 7 kJ/mol (42%), which missed. In that order CCSD(T), which lacks that Ti case, is off by 6%, 16%, elevenfold, eightfold and 21%. Four more cases have no calculated rate. Nearly all the rates are of silanes and germanes, and none is of Mo, W, Ru, Rh or Ir, nor of an exchange between centres, a silylation, an addition to an oxo or a transfer of O.", "In 47 random cases with a rate, most of them small, a separate search from other random starts gave one over ten times higher in 1 (2%), by 300,000 times, and over ten times lower in 2.", "DFT refines only the potential's lowest saddle for a stage, unless that fails. "], "molecules": {"Rh(acac)3": {"spin": "singlet", "reacting_bonds": ["C–H 1.10 Å, order 0.96"], "charges_e": ["Rh +0.56", "C -0.11"], "dipole_D": 0.01, "symmetry_number": 6}, "H": {"spin": "doublet", "dipole_D": 0.0, "symmetry_number": 1}, "Rh(CH3C(O)CHC(CH2)O)(acac)2": {"spin": "doublet", "charges_e": ["Rh +0.56"], "dipole_D": 0.38, "symmetry_number": 1}, "H2": {"spin": "singlet", "reacting_bonds": ["H–H 0.76 Å, order 1.00"], "dipole_D": 0.0, "symmetry_number": 2}}, "reaction_enthalpy_at_298_K_kJ_mol": {"ωB97M-V": -34.0, "PW6B95-D3(BJ)": -41.9, "PBE0-D3(BJ)": -34.5, "r²SCAN-D4": -57.6, "range": "23.6 kJ/mol, 56% of their mean size", "signs": "agree"}, "of_which_zero_point_kJ_mol": -8.5, "reaction_entropy_at_298_K_J_mol_K": 27.7, "ωB97M-V_reaction_free_energy_at_1_bar_kJ_mol": {"100 °C": -44.7, "200 °C": -48.1, "300 °C": -51.8, "400 °C": -55.5}, "paths": [{"whole_spin": "doublet", "tries": 224, "path": "The lowest found. A lower one may exist.", "stages": [{"saddle_between": "the reactants' complex and the products' complex, by descents on the potential, whose saddle is like this one", "imaginary_mode_cm-1": "1483i", "enthalpy_over_the_free_reactants_at_298_K_kJ_mol": {"ωB97M-V": 29.3, "PW6B95-D3(BJ)": 18.6, "PBE0-D3(BJ)": 14.6, "r²SCAN-D4": -3.8, "range": "33.1 kJ/mol, 200% of their mean size", "signs": "differ"}, "of_which_zero_point_kJ_mol": -6.6, "entropy_at_298_K_J_mol_K": -85.2, "parting": ["C–H 1.32 Å, order 0.51"], "forming": ["H–H 0.96 Å, order 0.48"], "charge_on_the_first_reactants_atoms_e": 0.01, "spin_on_them": 0.55, "structure_Å": "Rh 0.00 0.00 0.00; C 3.27 2.48 1.12; H 3.84 3.26 0.58; H 2.83 2.92 2.03; H 3.96 1.69 1.44; C 2.18 1.88 0.28; O 1.49 0.99 0.88; C 2.00 2.31 -1.04; H 2.69 3.08 -1.40; C 1.03 1.85 -1.95; C 1.03 2.41 -3.33; H 1.74 1.54 -4.04; H 0.06 2.36 -3.83; H 1.58 3.35 -3.47; O 0.14 0.97 -1.74; C -2.77 2.54 2.00; H -3.23 2.49 3.00; H -2.21 3.48 1.90; H -3.56 2.55 1.23; C -1.85 1.37 1.74; O -1.27 1.42 0.61; C -1.70 0.38 2.72; H -2.28 0.50 3.64; C -0.89 -0.77 2.63; C -0.85 -1.74 3.79; H -1.52 -1.44 4.61; H -1.14 -2.74 3.43; H 0.18 -1.80 4.16; O -0.15 -1.10 1.66; C -2.75 -2.61 -1.93; H -2.62 -3.55 -2.49; H -3.24 -1.87 -2.57; H -3.41 -2.79 -1.07; C -1.44 -2.05 -1.43; O -1.57 -0.98 -0.75; C -0.24 -2.71 -1.74; H -0.33 -3.62 -2.34; C 1.05 -2.32 -1.36; C 2.23 -3.16 -1.78; H 2.92 -2.53 -2.37; H 2.78 -3.49 -0.88; H 1.93 -4.03 -2.37; O 1.36 -1.30 -0.66; H 2.24 0.91 -4.56"}]}], "rates": {"°C": [100, 200, 300, 400], "log10_rate_constant_cm3_per_molecule_and_s": {"ωB97M-V": [-14.3, -13.5, -12.9, -12.5], "PW6B95-D3(BJ)": [-12.8, -12.3, -11.9, -11.6], "PBE0-D3(BJ)": [-12.3, -11.9, -11.6, -11.3], "r²SCAN-D4": [-10.4, -10.3, -10.2, -10.2], "range": [3.9, 3.2, 2.7, 2.3]}, "ωB97M-V_log10_chance_per_collision": [-5.6, -4.9, -4.3, -3.9], "ωB97M-V_limited_at_300_°C_by": "a saddle", "ωB97M-V_tunnelling_factor_at_the_highest_saddle": [4.6, 2.5, 1.9, 1.6]}, "run_times": ["search over shapes, conformers and spins, with the learned potential OrbMol-v2, 2 runs (42 to 43 atoms): 228 to 277 s each on 16 vCPUs (AMD EPYC).", "ωB97X-D3(BJ) relaxations and vibrations, and single points in four functionals, in PySCF, 2 runs (42 to 43 atoms): 12,859 to 18,379 s each on 32 vCPUs (AMD EPYC).", "ωB97X-D3(BJ) relaxations and vibrations, and single points in four functionals, in PySCF, 2 runs (1 to 2 atoms): 3 to 8 s each on 4 vCPUs (AMD EPYC).", "search over shapes, conformers and spins, with the learned potential OrbMol-v2 (2 atoms): 12 s on 4 vCPUs (Intel Xeon).", "search for a reaction's path, with the learned potential OrbMol-v2 (44 atoms): 1,622 s on 16 vCPUs (AMD EPYC).", "ωB97X-D3(BJ) saddle search and vibrations, and single points in four functionals, in PySCF (44 atoms): 17,610 s on 32 vCPUs (AMD EPYC).", "ωB97X-D3(BJ) relaxation of a complex, in PySCF (44 atoms): 6,464 s on 32 vCPUs (AMD EPYC).", "search for a reaction's path, with the learned potential OrbMol-v2 (44 atoms): 1,303 s on 32 vCPUs (AMD EPYC)."]}